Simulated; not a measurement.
{"series": "Selective deposition: Ta(NtBu)(NMe₂)₃ [(tert-butylimido)tris(dimethylamido)tantalum] on a layer of BuSH [butanethiol] on each surface", "what_changes": "the surface", "about": "These values are gathered from the members' own records, and the series may have further members that aren't given here. A pair of members is compared in the methods that have both. The methods disagree on it if two put it in opposite orders, each by more than any stated margin, and it's otherwise too close to tell if one is within that margin. Signs are counted likewise. A percentage is null where the mean size is within the margin. Agreement between methods doesn't show that they're right.", "quantities": [{"quantity": "the whole precursor's adsorption energy on the full layer, in eV", "methods_and_checks": ["Plane-wave PAW DFT on slabs in the DFT code. Learned potentials proposed the structures, r²SCAN+rVV10 converged them, and any other method is a single point on those. Energies have no zero-point terms. Each member has the fastest of its searched reactions, by transition-state theory at 250 °C and 10 Pa, so the sort can change along the series. A product can fall back until its by-product leaves, or until a further step uses it up, which is assumed to take a second. An H atom that splits off an arriving molecule on a metal is assumed not to return. The layer is one packing in a small periodic cell, on an ideal slab, and a missing molecule repeats in every cell. A real layer has a range of gaps, and boundaries and dirt, and can spread aside to make room. A co-reactant can also change it, as by hydrolysing a silane's remaining ligands. So these numbers don't say whether a real film grows. No barrier in a layer has been checked against a measurement. Forty cases on layers were searched again, from another seed and with twice the effort. In r²SCAN+rVV10, 76 bound states moved by 0.06 eV on average (5% of the binding), and three were lower by 0.2 to 0.9 eV. 126 reactions' tops moved by 0.15 eV (13% of their mean distance from the gas's level): 12 were lower by 0.2 to 1.3 eV, and 14 higher by 0.2 to 1.0. So the fastest rate at 250 °C moved over a hundredfold on 17 of 75 faces. Both searches share their potentials and their rules for sites, and can miss the same path. These are calculated steps on ideal slabs, and no forecast of whether or where a film grows, even where the methods agree. A rule that we built on such steps called 22 of 50 published cases of selective deposition rightly (44%), where always saying “no selectivity” gets 25."], "members": [{"member": "bare Ru(0001)", "r²SCAN+rVV10": -0.75, "rev-vdW-DF2": -0.65, "optB88-vdW": -0.98}]}, {"quantity": "the energy of the fastest reaction's top on the full layer, from the reactants, in eV"}, {"quantity": "the whole precursor's adsorption energy on the layer with one molecule missing, in eV", "methods_and_checks": ["Plane-wave PAW DFT on slabs in the DFT code. Learned potentials proposed the structures, r²SCAN+rVV10 converged them, and any other method is a single point on those. Energies have no zero-point terms. Each member has the fastest of its searched reactions, by transition-state theory at 250 °C and 10 Pa, so the sort can change along the series. A product can fall back until its by-product leaves, or until a further step uses it up, which is assumed to take a second. An H atom that splits off an arriving molecule on a metal is assumed not to return. The layer is one packing in a small periodic cell, on an ideal slab, and a missing molecule repeats in every cell. A real layer has a range of gaps, and boundaries and dirt, and can spread aside to make room. A co-reactant can also change it, as by hydrolysing a silane's remaining ligands. So these numbers don't say whether a real film grows. No barrier in a layer has been checked against a measurement. Forty cases on layers were searched again, from another seed and with twice the effort. In r²SCAN+rVV10, 76 bound states moved by 0.06 eV on average (5% of the binding), and three were lower by 0.2 to 0.9 eV. 126 reactions' tops moved by 0.15 eV (13% of their mean distance from the gas's level): 12 were lower by 0.2 to 1.3 eV, and 14 higher by 0.2 to 1.0. So the fastest rate at 250 °C moved over a hundredfold on 17 of 75 faces. Both searches share their potentials and their rules for sites, and can miss the same path. These are calculated steps on ideal slabs, and no forecast of whether or where a film grows, even where the methods agree. A rule that we built on such steps called 22 of 50 published cases of selective deposition rightly (44%), where always saying “no selectivity” gets 25."], "members": [{"member": "bare Ru(0001)", "r²SCAN+rVV10": -0.78, "rev-vdW-DF2": -0.67, "optB88-vdW": -1.03}]}, {"quantity": "the energy of the fastest reaction's top on the layer with one molecule missing, from the reactants, in eV"}]}